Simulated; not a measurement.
{"reaction": "Rh(EtCp) + HF → RhH(EtCp)F", "what": "Oxidative addition in the gas: the metal inserts into the F–H bond of HF.", "abbreviations": {"EtCp": "ethylcyclopentadienyl, C7H9"}, "about": "One reaction of two uncharged molecules in the gas. The first is a precursor for atomic layer or chemical vapour deposition, a fragment of one or the product of its earlier exchanges, and the other a co-reactant, etchant, by-product or radical that it may meet. Such reactions run where doses overlap, and are only analogues of those on a surface. The reaction was listed by rule, so the same pair may react faster in another way, and its molecules may never have been made. Each is taken as a monomer, though some, such as BH3 and many of Al's, dimerise. Formulas show which atoms are joined, and no multiple bonds.", "method": {"program": "PySCF 2.15.1, in Gaussian basis sets with density fitting. Elements beyond Kr have scalar-relativistic core potentials, and lighter ones no relativity.", "search": "The learned potential OrbMol-v2 searched each molecule's shapes, conformers and spins. It sought the path from random guesses with the bonds half made, and by drawing the free molecules together, and followed each saddle down on both sides. Isomers of one complex are taken to interconvert freely.", "structures": "The lowest few forms of each molecule and the lowest path's saddles were relaxed in ωB97X-D3(BJ), in def2-TZVP with def2-SVP on C and H. So were that path's intermediates, and the reactants' complex and the deepest one where the potential binds them by over 34 kJ/mol, in one whole spin. That functional also gave the harmonic vibrations (by finite differences), the dipoles, the Mayer bond orders and the Hirshfeld charges, whose free atoms are spherical, spin-restricted Hartree–Fock ones.", "energies": "Single points on those structures in def2-TZVPD, with no counterpoise correction. ωB97M-V is the main method, and each molecule has the spin that is lowest in it. Open shells are unrestricted, and so is a singlet saddle, pair's complex or molecule with a partly filled d shell, where ωB97X-D3(BJ) finds that lower. Those states were tested for stability only in that functional, from which the others start. The d⁰ molecules of Cr, Ru and Os were tested too, unless a doubt says otherwise, but are taken as open shells only where all four functionals prefer that by 8 kJ/mol or more, since exact exchange favours it. Other singlet molecules are restricted and untested. r²SCAN has no exact exchange, and usually puts barriers too low. Spin–orbit coupling is left out, but for the levels of free O, OH and halogen atoms, which are from separate first-order PBE0 runs in our DFT code.", "CCSD(T)": "On restricted Hartree–Fock orbitals with a frozen core, in def2-TZVPP, plus MP2's change on going to def2-QZVPP. It isn't extrapolated to a complete basis. Transition metals' outer s and p shells, and the d shells of Ga to Br and In to I, are correlated in these valence bases with no counterpoise correction, which overbinds their saddles and complexes (by up to 26 kJ/mol, or 39%, in a few tests in MP2).", "thermal_terms": "Ideal gases at 1 bar, of rigid rotors with unscaled harmonic vibrations, each in one conformer. The entropy of modes under about 100 cm⁻¹ is damped by Grimme's formula. All the methods share these terms.", "rates": "Transition-state theory from the free reactants over each saddle, with Eckart's tunnelling. That is in series with their meeting, as hard spheres 5 Å across, and with the products' parting, by detailed balance with such a meeting (or for a single product, with its falling apart at kT/h). They're forward rates, in the limit of high pressure, with any complex in a steady state. An error of 10 kJ/mol changes one eightfold at 300 °C. The shared entropies' error can be tenfold too, and isn't in the spread."}, "known_errors": ["Against measurements on small molecules, ωB97M-V missed three of our five marks. Its reaction enthalpies are off by 7 kJ/mol on average (8%) in 27 cases with no transition metal, which passed, and by 20 (24%) in 14 with one, which missed. Its 16 rates of abstraction are off threefold on average, which passed. Its 12 other rates are off twentyfold, and their changes between like cases by 106%, which missed. The worst are its only two of transition metals: Ti(NMe2)4 with NH3 is ten million times too slow, for no known reason, and Fe(CO)4 with H2, which changes spin, 20,000 times too fast. Its 20 activation energies are off by 7 kJ/mol (42%), which missed. In that order CCSD(T), which lacks that Ti case, is off by 6%, 16%, elevenfold, eightfold and 21%. Four more cases have no calculated rate. Nearly all the rates are of silanes and germanes, and none is of Mo, W, Ru, Rh or Ir, nor of an exchange between centres, a silylation, an addition to an oxo or a transfer of O.", "In 47 random cases with a rate, most of them small, a separate search from other random starts gave one over ten times higher in 1 (2%), by 300,000 times, and over ten times lower in 2.", "DFT refines only the potential's lowest saddle for a stage, unless that fails. "], "molecules": {"Rh(EtCp)": {"spin": "triplet", "other_spins_over_it_kJ_mol": {"singlet, as one determinant that mixes spins (⟨S²⟩ is 1.00 in ωB97M-V), so the pure spin's gap can be twice this": {"ωB97M-V": 26.9, "PW6B95-D3(BJ)": 24.5, "PBE0-D3(BJ)": 25.5, "r²SCAN-D4": 23.7}}, "charges_e": ["Rh +0.23"], "dipole_D": 1.5, "symmetry_number": 1}, "HF": {"spin": "singlet", "reacting_bonds": ["F–H 0.93 Å, order 0.97"], "charges_e": ["F -0.22"], "dipole_D": 1.9, "symmetry_number": 1}, "RhH(EtCp)F": {"spin": "singlet", "reacting_bonds": ["Rh–F 1.93 Å, order 0.62", "Rh–H 1.56 Å, order 0.92"], "charges_e": ["Rh +0.36"], "dipole_D": 5.77, "symmetry_number": 1}}, "the_parted_bond_in_the_product": "F–H 2.42 Å, order 0.00", "reaction_enthalpy_at_298_K_kJ_mol": {"ωB97M-V": -110.0, "PW6B95-D3(BJ)": -114.6, "PBE0-D3(BJ)": -117.4, "r²SCAN-D4": -172.1, "CCSD(T)": -138.6, "range": "62.1 kJ/mol, 48% of their mean size", "signs": "agree"}, "of_which_zero_point_kJ_mol": 6.2, "reaction_entropy_at_298_K_J_mol_K": -157.3, "ωB97M-V_reaction_free_energy_at_1_bar_kJ_mol": {"100 °C": -51.1, "200 °C": -35.0, "300 °C": -18.9, "400 °C": -2.9}, "paths": [{"whole_spin": "singlet", "tries": 208, "path": "The lowest found. A lower one may exist.", "stages": [{"saddle_between": "the reactants' complex and the product, by descents on the potential, whose saddle is like this one", "imaginary_mode_cm-1": "876i", "enthalpy_over_the_free_reactants_at_298_K_kJ_mol": {"ωB97M-V": 18.5, "PW6B95-D3(BJ)": 14.5, "PBE0-D3(BJ)": 11.0, "r²SCAN-D4": -29.9, "CCSD(T)": -4.8, "range": "48.4 kJ/mol, 307% of their mean size", "signs": "differ"}, "of_which_zero_point_kJ_mol": -2.8, "entropy_at_298_K_J_mol_K": -153.7, "parting": ["F–H 1.18 Å, order 0.46"], "forming": ["Rh–F 2.16 Å, order 0.29", "Rh–H 1.66 Å, order 0.50"], "charge_on_the_first_reactants_atoms_e": 0.2, "structure_Å": "Rh 0.00 0.00 0.00; C -3.16 -0.81 -1.48; H -2.90 0.22 -1.17; H -4.25 -0.90 -1.50; H -2.80 -0.95 -2.51; C -2.54 -1.83 -0.53; H -2.81 -2.85 -0.85; H -2.95 -1.70 0.48; C -1.04 -1.76 -0.44; C -0.25 -1.99 0.74; H -0.62 -2.20 1.74; C 1.10 -1.79 0.34; H 1.97 -1.85 1.00; C 1.17 -1.75 -1.12; H 2.08 -1.66 -1.71; C -0.13 -1.73 -1.60; H -0.43 -1.63 -2.64; F -1.27 1.75 0.00; H -0.98 1.01 0.87"}]}, {"whole_spin": "triplet", "tries": 208, "path": "The lowest found. A lower one may exist.", "stages": [{"saddle_between": "the reactants' complex and the product, by descents in DFT", "imaginary_mode_cm-1": "987i", "enthalpy_over_the_free_reactants_at_298_K_kJ_mol": {"ωB97M-V": 46.1, "PW6B95-D3(BJ)": 40.2, "PBE0-D3(BJ)": 32.0, "r²SCAN-D4": -12.0, "range": "58.1 kJ/mol, 178% of their mean size", "signs": "differ"}, "of_which_zero_point_kJ_mol": -5.0, "entropy_at_298_K_J_mol_K": -128.2, "parting": ["F–H 1.40 Å, order 0.28"], "forming": ["Rh–F 2.09 Å, order 0.44", "Rh–H 1.56 Å, order 0.64"], "charge_on_the_first_reactants_atoms_e": 0.24, "spin_on_them": 1.86, "structure_Å": "Rh 0.00 0.00 0.00; C 0.81 3.00 2.06; H 1.27 2.45 2.89; H 1.35 2.74 1.14; H 0.94 4.08 2.25; C -0.68 2.66 1.92; H -1.13 3.25 1.11; H -1.21 2.94 2.85; C -0.95 1.20 1.66; C -0.33 0.08 2.29; H 0.48 0.13 3.01; C -0.94 -1.11 1.79; H -0.67 -2.12 2.08; C -1.97 -0.74 0.87; H -2.63 -1.42 0.34; C -1.96 0.68 0.77; H -2.65 1.28 0.17; F 1.30 0.74 -1.46; H 0.23 1.34 -0.77"}]}], "rates": {"whole_spin": "singlet", "°C": [100, 200, 300, 400], "log10_rate_constant_cm3_per_molecule_and_s": {"ωB97M-V": [-16.8, -16.2, -15.7, -15.4], "PW6B95-D3(BJ)": [-16.3, -15.7, -15.4, -15.1], "PBE0-D3(BJ)": [-15.8, -15.4, -15.1, -14.8], "r²SCAN-D4": [-10.3, -11.0, -11.4, -11.7], "CCSD(T)": [-13.8, -13.8, -13.7, -13.6], "range": [6.5, 5.2, 4.3, 3.7]}, "ωB97M-V_log10_chance_per_collision": [-7.5, -7.0, -6.5, -6.2], "ωB97M-V_limited_at_300_°C_by": "a saddle", "ωB97M-V_tunnelling_factor_at_the_highest_saddle": [1.6, 1.4, 1.2, 1.2]}, "doubts": ["A single product has to lose its energy in collisions, so at a reactor's low pressure the rate can be far lower, or the product may fall apart in another way.", "Some of these results are doubtful; see the notes after them."], "notes_on_the_results": {"doubts": ["The rate is the singlet path's, which the reactants in their lowest spins can reach only by a change of spin. That crossing wasn't calculated, and can make it far slower.", "The triplet path, which the reactants enter with no crossing, gives a log10 rate constant of -17.0 at 300 °C in ωB97M-V, which is what would remain if they never crossed on the way in."]}, "run_times": ["search over shapes, conformers and spins, with the learned potential OrbMol-v2, 3 runs (2 to 19 atoms): 12 to 110 s each on 4 vCPUs (AMD EPYC, Intel Xeon).", "ωB97X-D3(BJ) relaxations and vibrations, and single points in four functionals, in PySCF, 2 runs (17 to 19 atoms): 2,721 to 3,476 s each on 16 vCPUs (AMD EPYC).", "ωB97X-D3(BJ) relaxations and vibrations, and single points in four functionals, in PySCF (2 atoms): 10 s on 4 vCPUs (AMD EPYC).", "search for a reaction's path, with the learned potential OrbMol-v2, 4 runs (19 atoms): 378 to 696 s each on 16 vCPUs (AMD EPYC).", "ωB97X-D3(BJ) saddle search and vibrations, and single points in four functionals, in PySCF, 2 runs (19 atoms): 1,967 to 4,954 s each on 8 vCPUs (AMD EPYC).", "CCSD(T) in a triple-zeta basis, and MP2 in that and a quadruple-zeta one, in PySCF, 3 runs (17 to 19 atoms): 8,676 to 18,105 s each on 32 vCPUs (AMD EPYC, Intel Xeon).", "CCSD(T) in a triple-zeta basis, and MP2 in that and a quadruple-zeta one, in PySCF (2 atoms): 4 s on 4 vCPUs (AMD EPYC)."]}